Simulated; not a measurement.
{"material": "Pm-3m MgAu(100) on Fm-3m LaAs(100)", "family": "metals on semiconductors and insulators", "design": {"substrate": "LaAs", "film": "MgAu", "fit": 1}, "method": "Our DFT code. r²SCAN+rVV10 with PAW at 480 eV and a dipole correction, on two stoichiometric slabs that meet at one interface, in vacuum. A metal's slab is about 12 Å thick, and another's about 18 to 22 Å, or less in the densest crystals. The learned potential PET-MAD, with D3, thins the strained film, relaxes each slab's far face, and searches the placings of a few stored endings. It moves a magnetic metal, and some other magnets, only as a whole, and those thin as a usual metal does. For up to three pairs of endings, DFT then relaxes up to 6 Å on each side of the interface, with the rest of the film rigid, and the same atoms of each slab alone. The values are those of the pair with the highest work of separation less the cost of its two cuts, which is the potential's less what the bare slabs gain in DFT. Band edges are the unstrained bulk crystals' in HSE06, plus spin–orbit shifts from r²SCAN in VASP where an element is as heavy as Cu (in a magnet, only with Se, Br, Te or I). They are lined up by the atoms' potentials in each slab's middle, and followed to the interface along any field there. Where a metal's carriers enter r²SCAN's own bands, they are read just behind the relaxed atoms. The crystals were relaxed once beforehand in VASP's r²SCAN+rVV10, and PET-MAD ranked their faces.", "check_against_measurements": {"summary": "The barriers were compared with published measurements on 249 pairs, whatever face was measured and with a pair's two barriers related by its measured gap, and were 0.45 eV off for electrons and 0.53 for holes (root mean square), with the largest misses on wide gaps. Their differences between two substrates under one metal beat predicting none, though for electrons only narrowly without the gaps of over 5 eV, but those between two metals on one substrate didn't: they were 0.44 eV off against 0.38, though 70% of those measured at 0.2 eV or more had the right sign. The works were compared with those of 62 pairs, mostly from liquid drops on ceramics or glass and then raised by 28% (the median by which the solid metals' calculated surface energies exceed their liquids' measured surface tensions), and were 0.76 J/m² too high on average, most of all on nitrides, SiC and diamond, and their differences were worse than predicting none (1.04 against 0.54 J/m²). The dipole is unchecked. Where two metals' barriers were calculated to differ by 0.65 eV or more, the measured difference was typically a third of that, so a ranking of metals is the calculation's, and may not hold in real contacts. The 25 electron barriers that were calculated at 0.6 eV or less, with 1.5 eV or more for holes, were 0.5 eV too low on average. About a fifth of the library was added after this comparison: most of its magnets, ordered alloys and semimetals, every crystal of over 24 atoms, and those with Pr, Nd or a noble gas. Eleven electron barriers with those metals, seven of them Cr's, were then 0.77 eV off, or 0.43 without Cr on BN, which was 2.2 eV too low. Three more were stopped unfinished.", "properties": {"electron barrier": {"bar": "missed, with an error in a change of substrate of 0.63 eV, against a bar of 0.40 and 1.31 for predicting no change", "least_change_taken_as_resolved": "0.65 eV"}, "hole barrier": {"bar": "missed, with an error in a change of substrate of 0.80 eV, against a bar of 0.40 and 1.71 for predicting no change", "least_change_taken_as_resolved": "0.8 eV"}}, "failed": {"a barrier's change between two metals on one substrate": "an error of 0.44 eV, against a bar of 0.40 and 0.38 for predicting no change", "work of separation": "an error in a change of 1.04 J/m², against a bar of 0.45 and 0.54 for predicting no change"}}, "known_limit": "Against measurements of liquid metals on crystals with a gap, this method's works of separation did worse than predicting no change. They are those of ideal, clean faces, and can be many times the measured ones, above all on diamond, SiC and nitrides. Our DFT code often warns that a k-mesh, which is shifted off Γ, lacks the crystal's symmetry. For 107 bulk crystals with that warning, the HSE06 gaps were within 0.1 eV of VASP's. Its effect on the slabs is untested.", "no_result": "LaAs has no gap in HSE06 with spin–orbit coupling.", "run_times": ["structure search with the learned potential PET-MAD and D3 (152 atoms): 128 s on 16 vCPUs (Intel Xeon).", "r²SCAN+rVV10 potentials and edges of a bulk crystal in our DFT code (2 atoms): 5 s on 16 vCPUs (AMD EPYC).", "HSE06 band edges of a bulk crystal in our DFT code (2 atoms): 5 s on 16 vCPUs (AMD EPYC)."]}